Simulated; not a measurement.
{"formula": "Tl2PmP2S7", "space_group": "C2/m", "property": "effective masses", "method": {"name": "r²SCAN+rVV10 without spin–orbit coupling or phonons, as the bare bands' conductivity masses, averaged over each edge's carriers at 300 K", "program": "Our DFT code and BoltzTraP2 26.3.1", "known_error": "We have no test with 4f electrons in the core, and in our tests against HSE06 with spin–orbit coupling, r²SCAN's mean masses were 8% off for the electrons of 12 semiconductors and 13% off for the holes of nine, which were mostly too light."}, "notes": ["A carrier's mass is the harmonic mean over directions.", "The distance to the next band is the least at one k-point, among the states within 0.1 eV of the edge.", "Spin–orbit coupling on its heavy atoms can change the masses markedly.", "Real 4f levels, which are left out, can lie within the gap, and then take the place of a band edge.", "Coordinates of k are in the reciprocal axes of the conventional cell.", "The remaining notes are on the crystal's structure and ground state.", "Pm is calculated as trivalent, with its 4f electrons held in the core, so their moment and levels are left out. Its PAW file is pslibrary's, regenerated with an added f projector that was set by agreement with VASP.", "The gap in r²SCAN+rVV10 is usually too narrow, but the 4f levels that are left out, above all Pr's and Tb's, can really lie inside a wide gap, and make the real one narrower still.", "The ground state's values with spin–orbit coupling are our DFT code's without it, plus the changes that VASP finds in r²SCAN, since our DFT code can't add it with our PAW files that hold 4f electrons in the core."], "values": {"electron_mass_mₑ": 1.1, "electron_masses_by_direction_mₑ": {"along b": 0.58, "at 3° from the normal to the ab plane": 1.3, "at 3° from a": 4.6}, "electron_density_of_states_mass_mₑ": 1.8, "effective_density_of_conduction_states_at_300_K_per_cm3": 6.3e+19, "conduction_bottom_at": "near k = (0.37, 0, −0.43)", "distance_to_the_next_conduction_band_eV": 0.09, "hole_mass_mₑ": 1.2, "hole_masses_by_direction_mₑ": {"along b": 0.53, "at 2° from the normal to the bc plane": 2.1, "at 2° from c": 6.7}, "hole_density_of_states_mass_mₑ": 2.4, "effective_density_of_valence_states_at_300_K_per_cm3": 9.3e+19, "valence_top_at": "near k = (0.37, 0, −0.43)", "distance_to_the_next_valence_band_eV": 0.03}, "structure": {"cell": {"a": 20.47, "b": 6.632, "c": 9.3, "beta": 108.52}, "sites": [["Tl", "4i", 0.0119, 0, 0.2578], ["Tl", "4i", 0.3189, 0, 0.6872], ["Pm", "4i", 0.344, 0, 0.1625], ["P", "4i", 0.1643, 0, 0.0591], ["P", "4i", 0.4511, 0, 0.5257], ["S", "4i", 0.2178, 0, 0.9054], ["S", "4i", 0.2303, 0, 0.275], ["S", "4i", 0.4809, 0, 0.7523], ["S", "8j", 0.1005, 0.25, 0.5754], ["S", "8j", 0.1014, 0.2456, 0.0229]], "relaxed_in": "r²SCAN+rVV10", "starting_structure": "a guess, made by putting other elements into another crystal's structure, and relaxing or resizing it with learned potentials"}, "ground_state": {"method": "r²SCAN+rVV10", "program": "our DFT code", "energy_above_hull_meV_per_atom": 0, "magnetic_order_without_4f_moments": "none"}, "run_times": {"this_property": ["Our DFT code, r²SCAN+rVV10 single point with band energies, 5 runs (24 atoms, 16 k-points): from 7 s (bands at 31 k-points) to 28 s (bands at 320 k-points) on 16 vCPUs (AMD EPYC), summing to 95 s.", "Our DFT code, r²SCAN+rVV10 single point with band energies (24 atoms, 16 k-points, bands at 2 k-points): 9 s on 4 vCPUs (AMD EPYC).", "BoltzTraP2, band interpolation and Boltzmann transport (24 atoms, 7 bands, 469 irreducible k-points): 3 s on 4 vCPUs (AMD EPYC).", "Together these used 26 vCPU-minutes."]}}